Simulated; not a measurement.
{"series": "Local modes of H_i–O_i in α-quartz SiO₂, by charge", "what_changes": "the charge", "about": "These values are gathered from the members' own records, and the series may have further members that aren't given here. A pair of members is compared in the methods that have both. The methods disagree on it if two put it in opposite orders, each by more than any stated margin, and it's otherwise too close to tell if one is within that margin. Signs are counted likewise. A percentage is null where the mean size is within the margin. Agreement between methods doesn't show that they're right.", "quantities": [{"quantity": "the harmonic wavenumber of the highest local vibrational mode of the defect's light atoms and their neighbours, in cm⁻¹", "methods_and_checks": ["Plane-wave PAW DFT in VASP, by finite displacements, in cells of 64 to 224 sites. Each method relaxes the defect itself, on one fixed lattice. A mode counts as local only outside the host's phonon bands, so a defect with none may still vibrate faster than one whose mode lies in a gap between them. Another method's value is for the mode that is highest in r²SCAN, though it may not be that method's own highest. It's r²SCAN's value times their ratio, which may be from a smaller cell or fewer k-points. A small v is a vacancy. For modes of H, r²SCAN passed a check against 43 measured lines, mostly stretches, in Si, Ge, III–V and II–VI compounds and oxides. Taking the anharmonic fundamental where one is given, it was 3.3% off on average and 12% at worst, and its changes between defects in one host were 15% off, with the right sign in all 61 that were over 3%. Ten of those stretches have only a harmonic value, which was 5% too high on average. With the same anharmonic shifts, HSE06 was about 4% off (mostly too high), PBEsol 6% (mostly too low) and RPBE 3%."], "members": [{"member": "-1", "note": "In r²SCAN it lies 214% above the host's phonon bands. The light atom with the largest share is H (94%), which is nearest to O at 0.96 Å.", "r²SCAN": 3846.0, "HSE06": 3922.0, "RPBE": 3768.0}, {"member": "0", "note": "In r²SCAN it lies 189% above the host's phonon bands. The light atom with the largest share is H (94%), which is nearest to O at 0.98 Å.", "r²SCAN": 3540.0, "HSE06": 3575.0, "PBEsol": 3342.0, "RPBE": 3468.0}, {"member": "+1", "note": "In r²SCAN it lies 156% above the host's phonon bands. The light atom with the largest share is H (93%), which is nearest to O at 1.00 Å.", "r²SCAN": 3143.0, "HSE06": 3221.0, "PBEsol": 2926.0, "RPBE": 3092.0}], "agreement": {"margin": 10.0, "all methods": {"on_each_member's_sign": {"agree": 3, "disagree": 0}, "on_each_pair's_order": {"agree": 3, "disagree": 0}}, "HSE06 against r²SCAN": {"on_each_member's_sign": {"agree": 3, "disagree": 0}, "on_each_pair's_order": {"agree": 3, "disagree": 0}, "mean_difference": 63.0, "mean_absolute_difference_as_percent_of_the_mean_size": 1.8, "mean_absolute_difference_in_changes_between_members_as_percent_of_their_mean_size": 6.1}, "RPBE against r²SCAN": {"on_each_member's_sign": {"agree": 3, "disagree": 0}, "on_each_pair's_order": {"agree": 3, "disagree": 0}, "mean_difference": -67.0, "mean_absolute_difference_as_percent_of_the_mean_size": 1.9, "mean_absolute_difference_in_changes_between_members_as_percent_of_their_mean_size": 3.8}, "PBEsol against r²SCAN": {"on_each_member's_sign": {"agree": 2, "disagree": 0}, "on_each_pair's_order": {"agree": 1, "disagree": 0}, "mean_difference": -208.0, "mean_absolute_difference_as_percent_of_the_mean_size": 6.2, "mean_absolute_difference_in_changes_between_members_as_percent_of_their_mean_size": 4.8}}}]}